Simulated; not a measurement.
{"material": "P6₃/mmc AlTi₄N₃(0001) on Pnma BiCuS₂(001)", "family": "metals on semiconductors and insulators", "design": {"substrate": "BiCuS2", "film": "AlTi4N3", "fit": 1}, "method": "One abrupt interface between two stoichiometric slabs in vacuum, at 0 K, with the film strained to the substrate. Indices are on the axes of each space group's standard setting. Each crystal was relaxed beforehand in r²SCAN+rVV10 in VASP. The learned potential PET-MAD ranked its faces and endings, and with D3 chose the arrangement, and but for magnetic metals and some other magnets set the film's thinning and inner displacements and each slab's far face, which DFT holds as they are. r²SCAN+rVV10 in our DFT code (PAW, 480 eV, dipole correction) relaxed up to 6 Å on each side of the interface, and the same atoms of each slab alone, for up to three pairs of endings. The values are those of the pair with the highest work of separation less the cost of its two cuts, which is the potential's less what the bare slabs gain in DFT. Band edges are those of the unstrained bulk crystals in HSE06, plus any spin–orbit shift, lined up by the atoms' potentials in each slab's middle, and followed to the interface along any field there. The spin–orbit shifts of BiCuS₂ are HSE06's own, on that build. They're how far the whole zone's edges move, against the mean potential, when the coupling is turned on.", "check_against_measurements": {"summary": "The barriers were compared with published measurements on 249 pairs, whatever face was measured and with a pair's two barriers related by its measured gap, and were 0.45 eV off for electrons and 0.53 for holes (root mean square), with the largest misses on wide gaps. Their differences between two substrates under one metal beat predicting none, though for electrons only narrowly without the gaps of over 5 eV, but those between two metals on one substrate didn't: they were 0.44 eV off against 0.38, though 70% of those measured at 0.2 eV or more had the right sign. The works were compared with those of 62 pairs, mostly from liquid drops on ceramics or glass and then raised by 28% (the median by which the solid metals' calculated surface energies exceed their liquids' measured surface tensions), and were 0.76 J/m² too high on average, most of all on nitrides, SiC and diamond, and their differences were worse than predicting none (1.04 against 0.54 J/m²). The dipole is unchecked. Where two metals' barriers were calculated to differ by 0.65 eV or more, the measured difference was typically a third of that, so a ranking of metals is the calculation's, and may not hold in real contacts. The 25 electron barriers that were calculated at 0.6 eV or less, with 1.5 eV or more for holes, were 0.5 eV too low on average. About a fifth of the library was added after this comparison: most of its magnets, ordered alloys and semimetals, every crystal of over 24 atoms, and those with Pr, Nd or a noble gas. Eleven electron barriers with those metals, seven of them Cr's, were then 0.77 eV off, or 0.43 without Cr on BN, which was 2.2 eV too low. Three more were stopped unfinished.", "properties": {"electron barrier": {"bar": "missed, with an error in a change of substrate of 0.63 eV, against a bar of 0.40 and 1.31 for predicting no change", "least_change_taken_as_resolved": "0.65 eV"}, "hole barrier": {"bar": "missed, with an error in a change of substrate of 0.80 eV, against a bar of 0.40 and 1.71 for predicting no change", "least_change_taken_as_resolved": "0.8 eV"}}, "failed": {"a barrier's change between two metals on one substrate": "an error of 0.44 eV, against a bar of 0.40 and 0.38 for predicting no change", "work of separation": "an error in a change of 1.04 J/m², against a bar of 0.45 and 0.54 for predicting no change"}}, "known_limit": "Against measurements of liquid metals on crystals with a gap, this method's works of separation did worse than predicting no change. They are those of ideal, clean faces, and can be many times the measured ones, above all on diamond, SiC and nitrides.", "warnings": ["Nothing tests how far the two crystals would react in time, or whether this interface could be grown. Other faces, endings or oxygen contents can give very different values."], "caution": "Some of these results are doubtful; see the notes after them.", "substrate": {"formula": "BiCuS2", "space_group": "Pnma", "lattice_lengths_A": [6.179, 3.892, 14.384], "face": "(001)", "cells_in_the_ending": 1, "outer_planes_before_relaxing": "CuS, S at 1.2 Å, Bi at 1.7 Å", "on_the_relaxed_bare_face": "each element's outermost atom lies at a depth of 0.0 Å for S, 0.7 Å for Cu and 1.7 Å for Bi", "hse06_gap_eV": 1.08, "r2scan_rvv10_gap_without_spin_orbit_coupling_eV": 0.73, "spin_orbit_coupling_included": true, "bare_ionisation_energy_eV": 6.0, "bare_electron_affinity_eV": 4.92}, "film": {"formula": "AlTi4N3", "space_group": "P6_3/mmc", "lattice_lengths_A": [2.978, 2.978, 23.392], "face": "(0001)", "cells_in_the_ending": 1, "outer_planes_before_relaxing": "Ti, N at 1.2 Å, Ti at 2.4 Å", "on_the_relaxed_bare_face": "each element's outermost atom lies at a depth of 0.0 Å for Ti, 1.1 Å for N and 9.3 Å for Al", "note": "The lattice lengths are the unstrained crystal's, and the bare levels the strained film's.", "bare_work_function_eV": 4.88}, "fit": "12 cells of AlTi₄N₃(0001) on 4 of BiCuS₂(001), with [11-20] along [100], in 96.2 Å² and 224 atoms; the film is strained by +3.7% and +0.6% in the plane and −1.2% along its normal", "values": {"electron_barrier_eV": -0.02, "hole_barrier_eV": 1.1, "work_of_separation_J_per_m2": 3.38, "shortest_distance_across_A": 2.32, "interface_dipole_eV": -0.02}, "standard_errors": {}, "definitions": {"electron_barrier_eV": "The substrate's conduction edge less the Fermi level.", "hole_barrier_eV": "The Fermi level less the substrate's valence edge.", "work_of_separation_J_per_m2": "The energy to part the interface into two relaxed slabs, with the film still strained.", "shortest_distance_across_A": "The shortest distance between an atom of the substrate and one of the film.", "interface_dipole_eV": "How far joining raises the film's levels against the substrate's, from where a common vacuum level puts them."}, "search": ["the learned potential PET-MAD, with D3's dispersion, relaxed 32 placings of 2 pairs of endings, and has a work of separation of 3.76 J/m² for this one", "BiCuS₂ ends, before relaxing and in one cell of its face, in CuS, S at 1.2 Å, Bi at 1.7 Å", "AlTi₄N₃ ends, before relaxing and in one cell of its face, in Ti, N at 1.2 Å, Ti at 2.4 Å"], "other_endings": [], "bonding": "shortest distance across 2.32 Å (Ti–S, the film's atom first); contacts within 1.17 times their covalent radii and 0.7 Å of both atoms' shortest: Ti–S 18.7 per nm² at 2.32–2.70 Å, Ti–Cu 11.4 per nm² at 2.55–3.03 Å, Ti–Bi 1.0 per nm² at 3.05 Å", "structure": {"cell_A": [[0.0, 6.179, 0.0], [-15.567, 0.0, 0.0], [0.0, 0.0, 51.84]], "symbols": "S Cu S Bi Bi S Cu S S Cu S Bi Bi S Cu S S Cu S Bi Bi S Cu S S Cu S Bi Bi S Cu S S Cu S Bi Bi S Cu S S Cu S Bi Bi S Cu S S Cu S Bi Bi S Cu S S Cu S Bi Bi S Cu S S Cu S Bi Bi S Cu S S Cu S Bi Bi S Cu S S Cu S Bi Bi S Cu S S Cu S Bi Bi S Cu S S Cu S Bi Bi S Cu S S Cu S Bi Bi S Cu S S Cu S Bi Bi S Cu S S Cu S Bi Bi S Cu S Al Ti N Ti N Ti N Ti Al Ti N Ti N Ti N Ti Al Ti N Ti N Ti N Ti Al Ti N Ti N Ti N Ti Al Ti N Ti N Ti N Ti Al Ti N Ti N Ti N Ti Al Ti N Ti N Ti N Ti Al Ti N Ti N Ti N Ti Al Ti N Ti N Ti N Ti Al Ti N Ti N Ti N Ti Al Ti N Ti N Ti N Ti Al Ti N Ti N Ti N Ti", "substrate_atoms": 128, "positions_from_the_learned_potential_A": [[-8.76, 5.33, 6.65], [-8.75, 1.26, 7.35], [-10.7, 2.24, 7.83], [-10.7, 4.76, 8.35], [-8.76, 1.47, 10.33], [-8.76, 3.98, 10.81], [-10.7, 4.66, 11.87], [-10.7, 0.75, 11.98], [-10.7, 3.84, 14.0], [-10.7, 1.57, 14.11], [-8.76, 0.85, 15.16], [-8.76, 4.52, 15.7], [-10.7, 1.66, 17.48], [-10.7, 5.32, 18.01], [-8.76, 4.61, 19.06], [-8.76, 2.34, 19.17], [-8.76, 5.42, 21.19], [-8.76, 1.52, 21.31], [-10.7, 2.24, 22.36], [-10.7, 4.75, 22.89], [-8.76, 1.43, 24.67], [-8.76, 3.94, 25.2], [-10.7, 4.66, 26.25], [-10.7, 0.75, 26.37], [-10.7, 3.84, 28.38], [-10.7, 1.57, 28.5], [-8.76, 0.79, 29.37], [-8.64, 4.5, 30.18], [-12.07, 1.59, 32.03], [-10.55, 5.45, 31.99], [-9.51, 5.09, 33.96], [-9.27, 1.8, 34.24], [-4.86, 5.33, 6.65], [-4.86, 1.26, 7.35], [-6.81, 2.24, 7.83], [-6.81, 4.76, 8.35], [-4.87, 1.47, 10.33], [-4.86, 3.98, 10.81], [-6.81, 4.66, 11.87], [-6.81, 0.75, 11.98], [-6.81, 3.84, 14.0], [-6.81, 1.57, 14.11], [-4.86, 0.85, 15.16], [-4.86, 4.52, 15.7], [-6.81, 1.66, 17.48], [-6.81, 5.32, 18.01], [-4.86, 4.61, 19.06], [-4.86, 2.34, 19.17], [-4.86, 5.42, 21.19], [-4.86, 1.52, 21.31], [-6.81, 2.24, 22.36], [-6.81, 4.75, 22.89], [-4.86, 1.43, 24.67], [-4.86, 3.94, 25.2], [-6.81, 4.66, 26.25], [-6.81, 0.75, 26.37], [-6.81, 3.84, 28.38], [-6.81, 1.57, 28.5], [-4.88, 0.81, 29.41], [-4.99, 4.5, 30.15], [-6.88, 0.87, 31.32], [-6.35, 4.93, 34.12], [-4.13, 5.56, 33.9], [-4.7, 1.84, 34.18], [-0.97, 5.33, 6.65], [-0.97, 1.26, 7.35], [-2.92, 2.24, 7.83], [-2.92, 4.76, 8.35], [-0.98, 1.47, 10.33], [-0.97, 3.98, 10.81], [-2.92, 4.66, 11.87], [-2.92, 0.75, 11.98], [-2.92, 3.84, 14.0], [-2.92, 1.57, 14.11], [-0.97, 0.85, 15.16], [-0.97, 4.52, 15.7], [-2.92, 1.66, 17.48], [-2.92, 5.32, 18.01], [-0.97, 4.61, 19.06], [-0.97, 2.34, 19.17], [-0.97, 5.42, 21.19], [-0.97, 1.52, 21.31], [-2.92, 2.24, 22.36], [-2.92, 4.75, 22.89], [-0.97, 1.43, 24.67], [-0.97, 3.94, 25.2], [-2.92, 4.66, 26.25], [-2.92, 0.75, 26.37], [-2.92, 3.84, 28.38], [-2.92, 1.57, 28.5], [-0.98, 0.88, 29.51], [-0.96, 4.48, 30.01], [-2.27, 1.85, 31.71], [-2.99, 5.51, 31.99], [-1.69, 0.04, 33.81], [-1.92, 3.51, 34.28], [-12.65, 5.33, 6.65], [-12.65, 1.26, 7.35], [-14.59, 2.24, 7.83], [-14.59, 4.76, 8.35], [-12.65, 1.47, 10.33], [-12.65, 3.98, 10.81], [-14.59, 4.66, 11.87], [-14.59, 0.75, 11.98], [-14.59, 3.84, 14.0], [-14.59, 1.57, 14.11], [-12.65, 0.85, 15.16], [-12.65, 4.52, 15.7], [-14.59, 1.66, 17.48], [-14.59, 5.32, 18.01], [-12.65, 4.61, 19.06], [-12.65, 2.34, 19.17], [-12.65, 5.42, 21.19], [-12.65, 1.52, 21.31], [-14.59, 2.24, 22.36], [-14.59, 4.75, 22.89], [-12.65, 1.43, 24.67], [-12.65, 3.94, 25.2], [-14.59, 4.66, 26.25], [-14.59, 0.75, 26.37], [-14.59, 3.84, 28.38], [-14.59, 1.57, 28.5], [-12.67, 0.8, 29.48], [-12.58, 4.41, 30.07], [-15.07, 1.85, 33.33], [-14.72, 5.06, 34.19], [-11.96, 5.8, 33.82], [-12.12, 3.42, 34.26], [-0.85, 1.88, 45.19], [-0.01, 3.42, 42.98], [-1.75, 3.42, 41.85], [-0.89, 1.87, 40.67], [-0.03, 3.41, 39.44], [-1.76, 3.39, 38.21], [-0.93, 1.87, 36.99], [-0.07, 3.43, 35.86], [-3.44, 3.42, 45.19], [-2.61, 4.96, 42.98], [-4.34, 4.96, 41.85], [-3.48, 3.42, 40.67], [-2.62, 4.96, 39.45], [-4.36, 4.95, 38.23], [-3.52, 3.39, 37.02], [-2.65, 4.93, 36.0], [-0.85, 4.96, 45.19], [-0.01, 0.33, 42.98], [-1.75, 0.33, 41.85], [-0.89, 4.96, 40.67], [-0.03, 0.33, 39.44], [-1.78, 0.34, 38.2], [-0.91, 4.96, 37.03], [-0.04, 0.32, 35.91], [-3.44, 0.33, 45.19], [-2.61, 1.87, 42.98], [-4.34, 1.87, 41.85], [-3.48, 0.33, 40.67], [-2.62, 1.87, 39.45], [-4.36, 1.88, 38.21], [-3.53, 0.33, 37.05], [-2.69, 1.84, 35.83], [-6.04, 1.88, 45.19], [-5.2, 3.42, 42.98], [-6.94, 3.42, 41.85], [-6.08, 1.87, 40.67], [-5.21, 3.41, 39.47], [-6.94, 3.42, 38.24], [-6.07, 1.89, 37.06], [-5.26, 3.45, 35.88], [-8.63, 3.42, 45.19], [-7.8, 4.96, 42.98], [-9.53, 4.96, 41.85], [-8.67, 3.42, 40.67], [-7.81, 4.96, 39.47], [-9.55, 4.96, 38.21], [-8.66, 3.42, 37.06], [-7.81, 4.97, 35.98], [-6.04, 4.96, 45.19], [-5.2, 0.33, 42.98], [-6.94, 0.33, 41.85], [-6.08, 4.96, 40.67], [-5.21, 0.33, 39.47], [-6.95, 0.34, 38.25], [-6.09, 4.96, 37.12], [-5.28, 0.3, 35.95], [-8.63, 0.33, 45.19], [-7.8, 1.87, 42.98], [-9.53, 1.87, 41.85], [-8.67, 0.33, 40.67], [-7.81, 1.88, 39.47], [-9.56, 1.88, 38.23], [-8.68, 0.34, 37.06], [-7.84, 1.88, 36.04], [-11.22, 1.88, 45.19], [-10.39, 3.42, 42.98], [-12.13, 3.42, 41.85], [-11.27, 1.87, 40.67], [-10.41, 3.42, 39.46], [-12.14, 3.41, 38.2], [-11.27, 1.88, 37.0], [-10.37, 3.44, 35.87], [-13.82, 3.42, 45.19], [-12.99, 4.96, 42.98], [-14.72, 4.96, 41.85], [-13.86, 3.42, 40.67], [-13.0, 4.96, 39.45], [-14.74, 4.95, 38.2], [-13.87, 3.39, 37.01], [-13.04, 4.94, 35.94], [-11.22, 4.96, 45.19], [-10.39, 0.33, 42.98], [-12.13, 0.33, 41.85], [-11.27, 4.96, 40.67], [-10.41, 0.33, 39.45], [-12.14, 0.33, 38.19], [-11.27, 4.96, 37.03], [-10.36, 0.35, 35.92], [-13.82, 0.33, 45.19], [-12.99, 1.87, 42.98], [-14.72, 1.87, 41.85], [-13.86, 0.33, 40.67], [-13.0, 1.87, 39.44], [-14.74, 1.87, 38.18], [-13.88, 0.33, 37.02], [-12.98, 1.88, 35.89]], "relaxed_positions_A": [[-8.76, 5.33, 6.65], [-8.75, 1.26, 7.35], [-10.7, 2.24, 7.83], [-10.7, 4.76, 8.35], [-8.76, 1.47, 10.33], [-8.76, 3.98, 10.81], [-10.7, 4.66, 11.87], [-10.7, 0.75, 11.98], [-10.7, 3.84, 14.0], [-10.7, 1.57, 14.11], [-8.76, 0.85, 15.16], [-8.76, 4.52, 15.7], [-10.7, 1.66, 17.48], [-10.7, 5.32, 18.01], [-8.76, 4.61, 19.06], [-8.76, 2.34, 19.17], [-8.76, 5.42, 21.19], [-8.76, 1.52, 21.31], [-10.7, 2.24, 22.36], [-10.7, 4.75, 22.89], [-8.76, 1.43, 24.67], [-8.76, 3.94, 25.2], [-10.7, 4.66, 26.25], [-10.7, 0.75, 26.37], [-10.7, 3.84, 28.38], [-10.7, 1.57, 28.5], [-8.76, 0.82, 29.44], [-8.67, 4.51, 30.16], [-12.1, 1.62, 32.03], [-10.56, 5.46, 32.0], [-9.49, 5.07, 33.95], [-9.27, 1.83, 34.21], [-4.86, 5.33, 6.65], [-4.86, 1.26, 7.35], [-6.81, 2.24, 7.83], [-6.81, 4.76, 8.35], [-4.87, 1.47, 10.33], [-4.86, 3.98, 10.81], [-6.81, 4.66, 11.87], [-6.81, 0.75, 11.98], [-6.81, 3.84, 14.0], [-6.81, 1.57, 14.11], [-4.86, 0.85, 15.16], [-4.86, 4.52, 15.7], [-6.81, 1.66, 17.48], [-6.81, 5.32, 18.01], [-4.86, 4.61, 19.06], [-4.86, 2.34, 19.17], [-4.86, 5.42, 21.19], [-4.86, 1.52, 21.31], [-6.81, 2.24, 22.36], [-6.81, 4.75, 22.89], [-4.86, 1.43, 24.67], [-4.86, 3.94, 25.2], [-6.81, 4.66, 26.25], [-6.81, 0.75, 26.37], [-6.81, 3.84, 28.38], [-6.81, 1.57, 28.5], [-4.88, 0.84, 29.48], [-4.96, 4.52, 30.14], [-6.86, 0.93, 31.35], [-6.38, 4.84, 34.11], [-4.18, 5.44, 33.88], [-4.74, 1.82, 34.18], [-0.97, 5.33, 6.65], [-0.97, 1.26, 7.35], [-2.92, 2.24, 7.83], [-2.92, 4.76, 8.35], [-0.98, 1.47, 10.33], [-0.97, 3.98, 10.81], [-2.92, 4.66, 11.87], [-2.92, 0.75, 11.98], [-2.92, 3.84, 14.0], [-2.92, 1.57, 14.11], [-0.97, 0.85, 15.16], [-0.97, 4.52, 15.7], [-2.92, 1.66, 17.48], [-2.92, 5.32, 18.01], [-0.97, 4.61, 19.06], [-0.97, 2.34, 19.17], [-0.97, 5.42, 21.19], [-0.97, 1.52, 21.31], [-2.92, 2.24, 22.36], [-2.92, 4.75, 22.89], [-0.97, 1.43, 24.67], [-0.97, 3.94, 25.2], [-2.92, 4.66, 26.25], [-2.92, 0.75, 26.37], [-2.92, 3.84, 28.38], [-2.92, 1.57, 28.5], [-0.98, 0.92, 29.55], [-0.99, 4.5, 30.03], [-2.24, 1.86, 31.8], [-2.97, 5.46, 32.0], [-1.73, 0.08, 33.86], [-1.93, 3.45, 34.3], [-12.65, 5.33, 6.65], [-12.65, 1.26, 7.35], [-14.59, 2.24, 7.83], [-14.59, 4.76, 8.35], [-12.65, 1.47, 10.33], [-12.65, 3.98, 10.81], [-14.59, 4.66, 11.87], [-14.59, 0.75, 11.98], [-14.59, 3.84, 14.0], [-14.59, 1.57, 14.11], [-12.65, 0.85, 15.16], [-12.65, 4.52, 15.7], [-14.59, 1.66, 17.48], [-14.59, 5.32, 18.01], [-12.65, 4.61, 19.06], [-12.65, 2.34, 19.17], [-12.65, 5.42, 21.19], [-12.65, 1.52, 21.31], [-14.59, 2.24, 22.36], [-14.59, 4.75, 22.89], [-12.65, 1.43, 24.67], [-12.65, 3.94, 25.2], [-14.59, 4.66, 26.25], [-14.59, 0.75, 26.37], [-14.59, 3.84, 28.38], [-14.59, 1.57, 28.5], [-12.67, 0.83, 29.48], [-12.59, 4.46, 30.06], [-15.02, 1.93, 33.32], [-14.74, 5.06, 34.21], [-11.94, 5.86, 33.85], [-12.11, 3.44, 34.26], [-0.85, 1.86, 45.23], [-0.02, 3.4, 43.02], [-1.76, 3.4, 41.89], [-0.9, 1.86, 40.71], [-0.03, 3.4, 39.47], [-1.75, 3.38, 38.23], [-0.92, 1.87, 37.01], [-0.09, 3.47, 35.88], [-3.45, 3.41, 45.23], [-2.62, 4.95, 43.02], [-4.35, 4.95, 41.89], [-3.49, 3.4, 40.71], [-2.62, 4.94, 39.49], [-4.36, 4.94, 38.27], [-3.52, 3.37, 37.04], [-2.66, 4.92, 36.01], [-0.85, 4.95, 45.23], [-0.02, 0.31, 43.02], [-1.76, 0.31, 41.89], [-0.9, 4.95, 40.71], [-0.03, 0.32, 39.47], [-1.77, 0.31, 38.22], [-0.92, 4.95, 37.05], [-0.05, 0.31, 35.92], [-3.45, 0.32, 45.23], [-2.62, 1.86, 43.02], [-4.35, 1.86, 41.89], [-3.49, 0.31, 40.71], [-2.62, 1.86, 39.48], [-4.36, 1.87, 38.23], [-3.54, 0.31, 37.05], [-2.7, 1.81, 35.87], [-6.04, 1.86, 45.23], [-5.21, 3.4, 43.02], [-6.95, 3.4, 41.89], [-6.09, 1.86, 40.71], [-5.21, 3.4, 39.5], [-6.93, 3.4, 38.27], [-6.07, 1.87, 37.07], [-5.27, 3.43, 35.87], [-8.64, 3.41, 45.23], [-7.81, 4.95, 43.02], [-9.54, 4.95, 41.89], [-8.68, 3.4, 40.71], [-7.82, 4.95, 39.5], [-9.53, 4.95, 38.24], [-8.65, 3.4, 37.07], [-7.81, 4.96, 35.98], [-6.04, 4.95, 45.23], [-5.21, 0.31, 43.02], [-6.95, 0.31, 41.89], [-6.09, 4.95, 40.71], [-5.22, 0.32, 39.5], [-6.95, 0.32, 38.28], [-6.1, 4.94, 37.13], [-5.27, 0.27, 35.97], [-8.64, 0.32, 45.23], [-7.81, 1.86, 43.02], [-9.54, 1.86, 41.89], [-8.68, 0.31, 40.71], [-7.82, 1.86, 39.5], [-9.56, 1.87, 38.25], [-8.67, 0.33, 37.07], [-7.82, 1.86, 36.02], [-11.23, 1.86, 45.23], [-10.4, 3.4, 43.02], [-12.13, 3.4, 41.89], [-11.27, 1.86, 40.71], [-10.41, 3.41, 39.48], [-12.12, 3.4, 38.23], [-11.27, 1.86, 37.02], [-10.38, 3.39, 35.9], [-13.83, 3.41, 45.23], [-12.99, 4.95, 43.02], [-14.73, 4.95, 41.89], [-13.87, 3.4, 40.71], [-13.0, 4.95, 39.47], [-14.75, 4.94, 38.23], [-13.87, 3.38, 37.02], [-13.04, 4.95, 35.96], [-11.23, 4.95, 45.23], [-10.4, 0.31, 43.02], [-12.13, 0.31, 41.89], [-11.27, 4.95, 40.71], [-10.41, 0.32, 39.49], [-12.14, 0.33, 38.22], [-11.26, 4.95, 37.04], [-10.37, 0.35, 35.93], [-13.83, 0.32, 45.23], [-12.99, 1.86, 43.02], [-14.73, 1.86, 41.89], [-13.87, 0.31, 40.71], [-13.01, 1.86, 39.47], [-14.73, 1.87, 38.2], [-13.89, 0.34, 37.02], [-12.96, 1.88, 35.89]], "largest_force_eV_per_A": 0.038}, "notes_on_the_results": {"warnings": ["A negative barrier's size isn't reliable, since the edges were corrected after the charge had settled, and the k-mesh misses the band's extremum. It means that there is little or no barrier, and that the other is about the gap.", "The joined cell has rearranged, moving an atom of Cu in BiCuS₂ by 1.9 Å, and another search could end elsewhere.", "The crystals have begun to react or mix, and the values include that. These atoms have lost at least half of their shortest bonds to their own crystal, and are bonded to the other: 1 S of BiCuS₂ (from Cu to Ti).", "The comparison with measurements had no search of the whole zone, and took every spin–orbit shift from r²SCAN, so it doesn't test how the edges of BiCuS₂ are found here."]}, "run_times": ["structure search with the learned potential PET-MAD and D3 (224 atoms): 486 s on 16 vCPUs (AMD EPYC).", "r²SCAN+rVV10 potentials and edges of a bulk crystal in our DFT code (16 atoms): 9 s on 16 vCPUs (AMD EPYC).", "HSE06 band edges of a bulk crystal in our DFT code (16 atoms): 8 s on 60 vCPUs (AMD EPYC).", "r²SCAN+rVV10 relaxation of a slab in our DFT code, 3 runs (96 to 224 atoms): 153 to 1,222 s each on 16 vCPUs (AMD EPYC, Intel Xeon).", "r²SCAN+rVV10 single point of a slab in our DFT code (224 atoms): 291 s on 60 vCPUs (AMD EPYC).", "r²SCAN+rVV10 single point of a slab in our DFT code, 2 runs (96 to 128 atoms): 100 to 110 s each on 16 vCPUs (AMD EPYC, Intel Xeon).", "HSE06 band edges of BiCuS₂, at listed points and over the zone, in our DFT code (16 atoms): 25 s on 16 vCPUs (AMD EPYC).", "HSE06 band edges of BiCuS₂ over the zone, without and with spin–orbit coupling, each started from r²SCAN, in our DFT code (16 atoms): 782 s on 16 vCPUs (Intel Xeon)."]}